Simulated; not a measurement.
{"series": "Crystals of Ir and P", "what_changes": "the composition, and with it the structure", "about": "These values are gathered from the members' own records, and the series may have further members that aren't given here. A pair of members is compared in the methods that have both. The methods disagree on it if two put it in opposite orders, each by more than any stated margin, and it's otherwise too close to tell if one is within that margin. Signs are counted likewise. A percentage is null where the mean size is within the margin. Agreement between methods doesn't show that they're right.", "quantities": [{"quantity": "the static energy of formation from the elements, in eV an atom", "methods_and_checks": ["Plane-wave PAW DFT, with no Hubbard U or spin–orbit coupling. rev-vdW-DF2 made the structures, and the other functionals are single points on those. Each energy had a search for lower electronic states, and is extrapolated to no smearing. optB88-vdW is close kin to rev-vdW-DF2, so their agreement shows little, and RPBE has no dispersion, which leaves layered and molecular crystals strained or unbound. P is counted from black phosphorus. This sort of solid hasn't been checked against measurements here."], "members": [{"member": "Ir2P in Fm-3m (225)", "rev-vdW-DF2": -0.352, "r²SCAN+rVV10": -0.46, "optB88-vdW": -0.323, "RPBE": -0.395}, {"member": "IrP2 in P2_1/c (14)", "rev-vdW-DF2": -0.739, "r²SCAN+rVV10": -0.828, "optB88-vdW": -0.718, "RPBE": -0.728}, {"member": "IrP3 in Im-3 (204)", "rev-vdW-DF2": -0.654, "r²SCAN+rVV10": -0.74, "optB88-vdW": -0.637, "RPBE": -0.668}], "agreement": {"margin": 0.01, "all methods": {"on_each_member's_sign": {"agree": 3, "disagree": 0}, "on_each_pair's_order": {"agree": 3, "disagree": 0}}, "r²SCAN+rVV10 against rev-vdW-DF2": {"on_each_member's_sign": {"agree": 3, "disagree": 0}, "on_each_pair's_order": {"agree": 3, "disagree": 0}, "mean_difference": -0.0943, "mean_absolute_difference_as_percent_of_the_mean_size": 16.2, "mean_absolute_difference_in_changes_between_members_as_percent_of_their_mean_size": 5.7}, "optB88-vdW against rev-vdW-DF2": {"on_each_member's_sign": {"agree": 3, "disagree": 0}, "on_each_pair's_order": {"agree": 3, "disagree": 0}, "mean_difference": 0.0223, "mean_absolute_difference_as_percent_of_the_mean_size": 3.8, "mean_absolute_difference_in_changes_between_members_as_percent_of_their_mean_size": 3.1}, "RPBE against rev-vdW-DF2": {"on_each_member's_sign": {"agree": 3, "disagree": 0}, "on_each_pair's_order": {"agree": 3, "disagree": 0}, "mean_difference": -0.0153, "mean_absolute_difference_as_percent_of_the_mean_size": 3.9, "mean_absolute_difference_in_changes_between_members_as_percent_of_their_mean_size": 14.0}}}]}